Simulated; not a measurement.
{"property": "how strain changes a point defect's energies", "host": "monoclinic HfO2", "formula": "HfO2", "defect": "Ca on a site of Hf paired with N on a site of O", "symbol": "Ca_Hf–N_O", "method": "Plane-wave PAW DFT, in a supercell of 144 sites with one k-point away from Γ, Gaussian smearing of 0.01 eV and no symmetry, at 0 K and without vibrations, dispersion or spin–orbit coupling. Each charge starts from its own lowest site, structure and spin, which a search of many sites, rebonded shapes and random moves had found in r²SCAN and HSE06, without strain and with an older build. HSE06 relaxed the atoms to 0.005 eV/Å without strain, and to 0.01 at each strain of the series. DD-r²SCAN and r²SCAN each moved the atoms again, without strain. Each method has its own lattice and elastic constants, and its cutoff's middle is 510 eV in HSE06, 570 eV in DD-r²SCAN and 570 eV in r²SCAN. DD-r²SCAN is a dielectric-dependent global hybrid on r²SCAN, whose 22.0% of exact exchange is the inverse of r²SCAN's optical permittivity. Each relaxed cell was searched for lower electronic states, with an open shell's net spin held. A strained one starts from the unstrained structure and magnetic order, so another form may come lower under strain. Dipoles come from the stress less the perfect supercell's, averaged over the defect's own symmetry. Charged formation energies have Kumagai and Oba's correction, with r²SCAN's static permittivity and its slope in the strain. Their dipoles take the band edge's own slope, in place of the program's estimated offset.", "known_error": "Against measurements, and as a share of their mean size, HSE06 missed the volumes of 12 dopants in Si, Ge, GaAs and diamond by 20% on average, the pressure shifts of 16 levels in Si, Ge, GaAs and InP by 19%, and the traceless dipoles of 6 defects in Si and diamond by 26%, with every clear sign right. Most of those levels' shifts are largely the band's own. No other host was checked, and so no oxide or nitride.", "definitions": "Strain and stress are positive in tension. The conventional cell's a lies along x and its b in the plane of x and y, and tensors are listed as xx, yy, zz, yz, xz and xy. The elastic dipole is minus the formation energy's slope in the strain, with the atoms' chemical potentials fixed. The relaxation volume is that energy's slope in the pressure, where 1 Å³ is 6.24 meV/GPa. It's the crystal's change of volume at a fixed number of sites. An atom's listed neighbours are only its nearest, and may leave out bonds that are over about a tenth longer. A charged defect's values depend on where its electrons go, and have the Fermi level tied to the valence band's top unless they name the conduction band. Where a strain splits either edge, dipoles and slopes take its mean, while the series takes the highest valence state and the lowest conduction one. Under biaxial strain the crystal is a film on the named plane with a free face, and under uniaxial stress a bar along the named direction with free sides, both by linear elasticity. The values hold only for the printed form and its copies under the host's symmetry. Any form on an unlike site or along an unlike bond wasn't strained, though it can lie close in energy and have slopes of the other sign.", "notes": ["By the search it can also take the charge -3, -2, +3, +4 and +5, at which it wasn't strained.", "All the methods share a supercell and k-point that needn't have the host's symmetry. Where an unpaired electron has nearly equal orbitals to choose from, that can pick one or turn the dipole."], "host_crystal": {"space_group": "P2_1/c", "a_b_c_Å": {"HSE06": [5.127, 5.174, 5.302], "DD-r²SCAN": [5.102, 5.164, 5.274], "r²SCAN": [5.113, 5.182, 5.295]}, "β_in_HSE06_degrees": 99.6, "volume_per_atom_Å3": {"HSE06": 11.56, "DD-r²SCAN": 11.42, "r²SCAN": 11.53}, "bulk_modulus_GPa": {"HSE06": 209, "DD-r²SCAN": 202, "r²SCAN": 195}, "elastic_constants_in_HSE06_GPa": {"C11": 358, "C12": 180, "C13": 107, "C15": 45, "C22": 421, "C23": 174, "C25": -9, "C33": 305, "C35": 2, "C44": 97, "C46": -11, "C55": 101, "C66": 141}, "band_gap_eV": {"HSE06": 5.72, "DD-r²SCAN": 6.59, "r²SCAN": 4.59}, "gap_under_pressure_meV_per_GPa": {"HSE06": 0.4, "DD-r²SCAN": 7.8, "r²SCAN": 5.4}, "dipole_to_add_per_unit_charge_for_the_conduction_band_in_HSE06_eV": [0.9, 1.7, -2.1, 0.0, -2.7, 0.0]}, "states": [{"charge": 2, "net_spin_μB": 1, "structure_in_HSE06": {"point_group_within_0.04_Å": "1", "in_words": "One Ca has 6 O at 2.11 to 2.31 Å and 1 N at 2.49 Å, and lies 0.32 Å from a site of Hf, which in the perfect crystal has 7 neighbours at a mean 2.15 Å. One N lies between the sites, with 2 O at 1.34 to 1.35 Å. A site of O, which in the perfect crystal has 3 neighbours at a mean 2.08 Å, is empty, with 1 Ca at 2.16 Å and 2 Hf at 2.29 to 2.36 Å from its middle. The host's other largest moves are O by 0.34 Å, O by 0.34 Å and O by 0.34 Å. The largest moments, in μB, are 0.54 on N, 0.17 on O and 0.13 on O.", "nearest_atoms_Å": ["Ca -1.05 -0.36 -0.44", "N 0.15 1.61 0.49", "O 0.48 1.27 -0.76", "O 0.15 0.52 1.29", "O -1.64 -1.77 -1.89", "O -2.04 -1.81 0.90", "O -1.94 0.95 -2.06", "Hf 2.20 -2.92 -0.89", "O -2.46 1.03 0.74", "Hf 1.83 -0.56 2.00", "O 1.22 -1.88 -2.41"]}, "Bader_charges_and_volumes_in_HSE06": "Ca +1.58 e and 11.2 Å³; N +0.19 e and 8.0 Å³; the perfect host's Hf +2.77 e and 9.8 Å³; the perfect host's O -1.39 e and 12.5 Å³", "elastic_dipole_eV": {"HSE06": [14.9, 17.8, 12.0, 1.1, 4.7, -1.3], "DD-r²SCAN": [15.0, 18.0, 11.3, 1.3, 4.8, -0.9], "r²SCAN": [15.0, 17.6, 11.1, 1.1, 4.5, -1.0]}, "relaxation_volume_Å3": {"HSE06": 10.0, "DD-r²SCAN": 9.5, "r²SCAN": 10.0}, "relaxation_volume_with_the_Fermi_level_at_the_conduction_band_Å3": {"HSE06": 10.1, "DD-r²SCAN": 12.0, "r²SCAN": 11.7}, "slopes_of_the_formation_energy": {"meV_per_%_of_biaxial_strain": {"(0 0 1)": {"HSE06": -201, "DD-r²SCAN": -209, "r²SCAN": -206}}, "meV_per_%_of_strain_under_uniaxial_stress": {"[1 0 0]": {"HSE06": -43, "DD-r²SCAN": -45, "r²SCAN": -48}}}}, {"charge": 1, "net_spin_μB": 2, "structure_in_HSE06": {"point_group_within_0.04_Å": "1", "in_words": "One Ca has 6 O at 2.14 to 2.43 Å and 1 N at 2.37 Å, and lies 0.28 Å from a site of Hf, which in the perfect crystal has 7 neighbours at a mean 2.15 Å. One N lies between the sites, with 1 O at 1.25 Å and 1 Hf at 2.30 Å. A site of O, which in the perfect crystal has 3 neighbours at a mean 2.08 Å, is empty, with 2 Hf at 2.27 to 2.30 Å and 1 Ca at 2.27 Å from its middle. The host's other largest moves are O by 0.63 Å. The largest moments, in μB, are 1.16 on N and 0.48 on O.", "nearest_atoms_Å": ["Ca -0.86 -1.23 0.04", "N 0.45 0.67 0.55", "O 0.30 0.14 1.67", "O -1.55 -2.60 -1.45", "O 1.13 -2.06 0.46", "O -1.98 -2.63 1.35", "Hf 2.33 1.70 -0.29", "Hf -0.41 1.25 -2.64", "O -1.79 0.13 -1.59", "O -2.34 0.20 1.23"]}, "Bader_charges_and_volumes_in_HSE06": "Ca +1.58 e and 10.8 Å³; N -0.09 e and 11.5 Å³", "elastic_dipole_eV": {"HSE06": [16.2, 13.7, 12.2, 1.6, 3.6, -0.9], "DD-r²SCAN": [16.5, 14.1, 12.5, 1.8, 3.6, -0.8], "r²SCAN": [16.1, 13.5, 12.1, 1.7, 3.5, -1.0]}, "relaxation_volume_Å3": {"HSE06": 10.3, "DD-r²SCAN": 10.6, "r²SCAN": 10.7}, "relaxation_volume_with_the_Fermi_level_at_the_conduction_band_Å3": {"HSE06": 10.3, "DD-r²SCAN": 11.9, "r²SCAN": 11.6}, "slopes_of_the_formation_energy": {"meV_per_%_of_biaxial_strain": {"(0 0 1)": {"HSE06": -174, "DD-r²SCAN": -176, "r²SCAN": -170}}, "meV_per_%_of_strain_under_uniaxial_stress": {"[1 0 0]": {"HSE06": -76, "DD-r²SCAN": -81, "r²SCAN": -80}}}}, {"charge": 0, "net_spin_μB": 1, "structure_in_HSE06": {"point_group_within_0.04_Å": "1", "in_words": "One Ca has 6 O at 2.18 to 2.38 Å and 1 N at 2.43 Å, and lies 0.19 Å from a site of Hf, which in the perfect crystal has 7 neighbours at a mean 2.15 Å. One N lies between the sites, with 1 O at 1.36 Å and 1 Hf at 2.29 Å. A site of O, which in the perfect crystal has 3 neighbours at a mean 2.08 Å, is empty, with 1 Hf at 2.15 Å, 1 Ca at 2.18 Å and 1 Hf at 2.31 Å from its middle. The host's other largest moves are O by 0.36 Å. The largest moments, in μB, are 0.62 on N and 0.19 on O.", "nearest_atoms_Å": ["Ca -0.76 -1.24 -0.08", "N 0.29 0.77 0.80", "O 0.32 -0.18 1.76", "Hf 2.26 1.55 -0.34", "O -1.48 -2.66 -1.56", "O 1.21 -2.14 0.29", "O -1.91 -2.69 1.22", "Hf -1.17 1.18 2.51", "Hf -0.36 1.16 -2.78", "O -1.74 0.06 -1.73", "O -2.37 0.11 1.04"]}, "Bader_charges_and_volumes_in_HSE06": "Ca +1.58 e and 10.9 Å³; N -0.53 e and 12.3 Å³", "elastic_dipole_eV": {"HSE06": [13.8, 11.0, 5.8, 1.6, 7.6, -3.6], "DD-r²SCAN": [14.9, 11.0, 7.0, 1.8, 7.5, -3.7], "r²SCAN": [14.4, 10.7, 6.7, 1.8, 7.3, -3.8]}, "relaxation_volume_Å3": {"HSE06": 6.4, "DD-r²SCAN": 6.9, "r²SCAN": 7.0}, "slopes_of_the_formation_energy": {"meV_per_%_of_biaxial_strain": {"(0 0 1)": {"HSE06": -169, "DD-r²SCAN": -170, "r²SCAN": -164}}, "meV_per_%_of_strain_under_uniaxial_stress": {"[1 0 0]": {"HSE06": -52, "DD-r²SCAN": -61, "r²SCAN": -59}}}}], "levels": [{"transition": "(+2/+1)", "notes": ["These charges' lowest forms are different centres, on unlike sites, along unlike axes or with their parts exchanged. So this level and its shifts hold only if the defect can move from one to the other."], "above_the_valence_band_eV": {"HSE06": 1.73, "DD-r²SCAN": 1.97, "r²SCAN": 0.82}, "growth_of_its_distance_from_the_valence_band_meV_per_GPa": {"HSE06": 2, "DD-r²SCAN": 7, "r²SCAN": 5}, "growth_of_its_distance_from_the_conduction_band_meV_per_GPa": {"HSE06": -1, "DD-r²SCAN": 1, "r²SCAN": 1}}, {"transition": "(+1/0)", "above_the_valence_band_eV": {"HSE06": 2.07, "DD-r²SCAN": 2.49, "r²SCAN": 1.27}, "growth_of_its_distance_from_the_valence_band_meV_per_GPa": {"HSE06": -24, "DD-r²SCAN": -23, "r²SCAN": -23}, "growth_of_its_distance_from_the_conduction_band_meV_per_GPa": {"HSE06": 25, "DD-r²SCAN": 31, "r²SCAN": 29}}], "agreement_of_the_methods": "Each of the defect's volumes and slopes has 3 methods. Of the 14 that aren't close to zero, they agree on every sign, and their range is a median 8% of the largest size. They agree on the order of the charges' volumes.", "series_in_HSE06": {"hydrostatic_pressure": {"volume_change_%": [-1.5, 0.0, 1.5], "pressure_GPa": [3.05, 0.0, -3.16], "band_gap_eV": [5.732, 5.718, 5.723], "charge_+2": {"change_in_formation_energy_meV": [190, 0, -208], "the_same_at_the_conduction_band_meV": [218, 0, -198], "mean_distance_from_Ca_to_its_6_nearest_O_Å": [2.229, 2.239, 2.25], "mean_distance_from_N_to_its_2_nearest_O_Å": [1.344, 1.344, 1.345]}, "charge_+1": {"change_in_formation_energy_meV": [199, 0, -203], "the_same_at_the_conduction_band_meV": [213, 0, -198], "mean_distance_from_Ca_to_its_5_nearest_O_Å": [2.235, 2.249, 2.265], "mean_distance_from_N_to_its_1_nearest_O_Å": [1.246, 1.247, 1.248]}, "charge_0": {"change_in_formation_energy_meV": [131, 0, -121], "mean_distance_from_Ca_to_its_6_nearest_O_Å": [2.271, 2.285, 2.3], "mean_distance_from_N_to_its_1_nearest_O_Å": [1.358, 1.358, 1.36]}, "(+2/+1)_between_different_centres_above_the_valence_band_eV": [1.736, 1.727, 1.731], "(+1/0)_above_the_valence_band_eV": [2.002, 2.07, 2.152]}, "biaxial_strain_on_(0 0 1)": {"strain_%": [-2.0, -1.0, 0.0, 1.0, 2.0], "stress_GPa": [-8.91, -4.41, 0.0, 4.24, 8.28], "volume_change_per_unit_strain": 1.08, "band_gap_eV": [5.882, 5.782, 5.718, 5.67, 5.63], "rise_of_the_valence_top_beyond_its_mean_slope_meV": [-37, -8, 0, -7, -28], "charge_+2": {"change_in_formation_energy_meV": [303, 177, 0, -216, -468], "the_same_at_the_conduction_band_meV": [630, 305, 0, -313, -645], "mean_distance_from_Ca_to_its_6_nearest_O_Å": [2.228, 2.232, 2.239, 2.248, 2.258], "mean_distance_from_N_to_its_2_nearest_O_Å": [1.342, 1.344, 1.344, 1.345, 1.344]}, "charge_+1": {"change_in_formation_energy_meV": [279, 157, 0, -188, -405], "the_same_at_the_conduction_band_meV": [443, 221, 0, -236, -493], "mean_distance_from_Ca_to_its_5_nearest_O_Å": [2.227, 2.238, 2.249, 2.261, 2.275], "mean_distance_from_N_to_its_1_nearest_O_Å": [1.247, 1.247, 1.247, 1.247, 1.246]}, "charge_0": {"change_in_formation_energy_meV": [326, 165, 0, -173, -354], "mean_distance_from_Ca_to_its_6_nearest_O_Å": [2.269, 2.276, 2.285, 2.294, 2.303], "mean_distance_from_N_to_its_1_nearest_O_Å": [1.354, 1.356, 1.358, 1.36, 1.363]}, "(+2/+1)_between_different_centres_above_the_valence_band_eV": [1.703, 1.707, 1.727, 1.755, 1.79], "(+1/0)_above_the_valence_band_eV": [2.117, 2.078, 2.07, 2.085, 2.121]}, "uniaxial_stress_along_[1 0 0]": {"strain_%": [-1.0, 0.0, 1.0], "stress_GPa": [-2.48, 0.0, 2.59], "volume_change_per_unit_strain": 0.49, "band_gap_eV": [5.737, 5.718, 5.7], "charge_+2": {"change_in_formation_energy_meV": [41, 0, -48], "the_same_at_the_conduction_band_meV": [78, 0, -84], "mean_distance_from_Ca_to_its_6_nearest_O_Å": [2.235, 2.239, 2.243], "mean_distance_from_N_to_its_2_nearest_O_Å": [1.344, 1.344, 1.345]}, "charge_+1": {"change_in_formation_energy_meV": [74, 0, -80], "the_same_at_the_conduction_band_meV": [93, 0, -98], "mean_distance_from_Ca_to_its_5_nearest_O_Å": [2.244, 2.249, 2.254], "mean_distance_from_N_to_its_1_nearest_O_Å": [1.247, 1.247, 1.247]}, "charge_0": {"change_in_formation_energy_meV": [52, 0, -52], "mean_distance_from_Ca_to_its_6_nearest_O_Å": [2.28, 2.285, 2.289], "mean_distance_from_N_to_its_1_nearest_O_Å": [1.358, 1.358, 1.359]}, "(+2/+1)_between_different_centres_above_the_valence_band_eV": [1.76, 1.727, 1.694], "(+1/0)_above_the_valence_band_eV": [2.048, 2.07, 2.098]}}, "run_times": ["HSE06 relaxation and search for lower states of the perfect supercell, in the DFT code (144 atoms): 42 s on one H200.", "HSE06 relaxation and search for lower states, in the DFT code, 3 runs (144 atoms): 40 to 43 s each on one H100.", "HSE06 relaxations and searches for lower states under strain of the perfect supercell, in the DFT code, 2 runs (144 atoms): 76 to 92 s each on one H200.", "HSE06 relaxations and searches for lower states under strain of the perfect supercell, in the DFT code (144 atoms): 138 s on one H100.", "HSE06 relaxations and searches for lower states under strain, in the DFT code, 3 runs (144 atoms): 267 to 287 s each on one H100.", "DD-r²SCAN relaxation and search for lower states of the perfect supercell, in the DFT code (144 atoms): 56 s on one H200.", "DD-r²SCAN relaxation and search for lower states, in the DFT code, 3 runs (144 atoms): 55 to 66 s each on one H100.", "r²SCAN relaxation and search for lower states of the perfect supercell, in the DFT code (144 atoms): 178 s on 16 vCPUs (AMD EPYC).", "r²SCAN relaxation and search for lower states, in the DFT code, 3 runs (144 atoms): 288 to 336 s each on 16 vCPUs (AMD EPYC 9755, Intel Xeon 6975P-C)."]}